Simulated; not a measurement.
{"material": "P6/mmm TaB₂(10-11) on Fm-3m GeTe(100)", "family": "metals on semiconductors and insulators", "design": {"substrate": "GeTe Fm-3m", "film": "TaB2", "fit": 1}, "method": "One abrupt interface between two stoichiometric slabs in vacuum, at 0 K, with the film strained to the substrate. Indices are on the axes of each space group's standard setting. Each crystal was relaxed beforehand in r²SCAN+rVV10 in VASP. The learned potential PET-MAD ranked its faces and endings, and with D3 chose the arrangement, and but for magnetic metals and some other magnets set the film's thinning and inner displacements and each slab's far face, which DFT holds as they are. r²SCAN+rVV10 in our DFT code (PAW, 480 eV, dipole correction) relaxed up to 6 Å on each side of the interface, and the same atoms of each slab alone, for up to three pairs of endings. The values are those of the pair with the highest work of separation less the cost of its two cuts, which is the potential's less what the bare slabs gain in DFT. Band edges are those of the unstrained bulk crystals in HSE06, plus any spin–orbit shift from r²SCAN in VASP, lined up by the atoms' potentials in each slab's middle, and followed to the interface along any field there.", "check_against_measurements": {"summary": "The barriers were compared with published measurements on 249 pairs, whatever face was measured and with a pair's two barriers related by its measured gap, and were 0.45 eV off for electrons and 0.53 for holes (root mean square), with the largest misses on wide gaps. Their differences between two substrates under one metal beat predicting none, though for electrons only narrowly without the gaps of over 5 eV, but those between two metals on one substrate didn't: they were 0.44 eV off against 0.38, though 70% of those measured at 0.2 eV or more had the right sign. The works were compared with those of 62 pairs, mostly from liquid drops on ceramics or glass and then raised by 28% (the median by which the solid metals' calculated surface energies exceed their liquids' measured surface tensions), and were 0.76 J/m² too high on average, most of all on nitrides, SiC and diamond, and their differences were worse than predicting none (1.04 against 0.54 J/m²). The dipole is unchecked. Where two metals' barriers were calculated to differ by 0.65 eV or more, the measured difference was typically a third of that, so a ranking of metals is the calculation's, and may not hold in real contacts. The 25 electron barriers that were calculated at 0.6 eV or less, with 1.5 eV or more for holes, were 0.5 eV too low on average. About a fifth of the library was added after this comparison: most of its magnets, ordered alloys and semimetals, every crystal of over 24 atoms, and those with Pr, Nd or a noble gas. Eleven electron barriers with those metals, seven of them Cr's, were then 0.77 eV off, or 0.43 without Cr on BN, which was 2.2 eV too low. Three more were stopped unfinished.", "properties": {"electron barrier": {"bar": "missed, with an error in a change of substrate of 0.63 eV, against a bar of 0.40 and 1.31 for predicting no change", "least_change_taken_as_resolved": "0.65 eV"}, "hole barrier": {"bar": "missed, with an error in a change of substrate of 0.80 eV, against a bar of 0.40 and 1.71 for predicting no change", "least_change_taken_as_resolved": "0.8 eV"}}, "failed": {"a barrier's change between two metals on one substrate": "an error of 0.44 eV, against a bar of 0.40 and 0.38 for predicting no change", "work of separation": "an error in a change of 1.04 J/m², against a bar of 0.45 and 0.54 for predicting no change"}}, "known_limit": "Against measurements of liquid metals on crystals with a gap, this method's works of separation did worse than predicting no change. They are those of ideal, clean faces, and can be many times the measured ones, above all on diamond, SiC and nitrides. Our DFT code often warns that a k-mesh, which is shifted off Γ, lacks the crystal's symmetry. For 107 bulk crystals with that warning, the HSE06 gaps were within 0.1 eV of VASP's. Its effect on the slabs is untested.", "warnings": ["Spin–orbit coupling may close or invert GeTe's gap, which these edges don't allow for, so they may be out by a few tenths of an eV.", "Nothing tests how far the two crystals would react in time, or whether this interface could be grown. Other faces, endings or oxygen contents can give very different values."], "caution": "Some of these results are doubtful; see the notes after them.", "substrate": {"formula": "GeTe", "space_group": "Fm-3m", "lattice_lengths_A": [5.945, 5.945, 5.945], "face": "(100)", "cells_in_the_ending": 1, "outer_planes_before_relaxing": "GeTe, GeTe at 3.0 Å", "on_the_relaxed_bare_face": "each element's outermost atom lies at a depth of 0.0 Å for Te and 0.2 Å for Ge", "hse06_gap_eV": 0.28, "r2scan_rvv10_gap_without_spin_orbit_coupling_eV": 0.12, "spin_orbit_coupling_included": true, "bare_ionisation_energy_eV": 4.31, "bare_electron_affinity_eV": 4.03}, "film": {"formula": "TaB2", "space_group": "P6/mmm", "lattice_lengths_A": [3.082, 3.082, 3.31], "face": "(10-11)", "cells_in_the_ending": 1, "outer_planes_before_relaxing": "B, Ta at 0.3 Å, B at 0.7 Å, B at 2.1 Å", "on_the_relaxed_bare_face": "each element's outermost atom lies at a depth of 0.0 Å for B and 0.4 Å for Ta", "note": "The lattice lengths are the unstrained crystal's, and the bare levels the strained film's.", "bare_work_function_eV": 4.5}, "fit": "4 cells of TaB₂(10-11) on 3 of GeTe(100), with [1-210] along [001], in 53.0 Å² and 120 atoms; the film is strained by +4.9% and −3.6% in the plane and +0.4% along its normal", "values": {"electron_barrier_eV": 0.37, "hole_barrier_eV": -0.09, "work_of_separation_J_per_m2": 1.21, "shortest_distance_across_A": 2.21, "interface_dipole_eV": 0.1}, "standard_errors": {"electron_barrier_eV": 0.2, "hole_barrier_eV": 0.2, "interface_dipole_eV": 0.2}, "definitions": {"electron_barrier_eV": "The substrate's conduction edge less the Fermi level.", "hole_barrier_eV": "The Fermi level less the substrate's valence edge.", "work_of_separation_J_per_m2": "The energy to part the interface into two relaxed slabs, with the film still strained.", "shortest_distance_across_A": "The shortest distance between an atom of the substrate and one of the film.", "interface_dipole_eV": "How far joining raises the film's levels against the substrate's, from where a common vacuum level puts them.", "standard_errors": "Rough allowances for tied endings, a field in a slab, charge in r²SCAN's bands or a semimetal's gap on the k-mesh. They aren't statistical, and leave out the method's own error."}, "search": ["the learned potential PET-MAD, with D3's dispersion, relaxed 32 placings, and has a work of separation of 1.60 J/m² for this one", "GeTe ends, before relaxing and in one cell of its face, in GeTe, GeTe at 3.0 Å", "TaB₂ ends, before relaxing and in one cell of its face, in B, Ta at 0.3 Å, B at 0.7 Å, B at 2.1 Å"], "other_endings": [], "bonding": "shortest distance across 2.21 Å (B–Ge, the film's atom first); contacts within 1.17 times their covalent radii and 0.7 Å of both atoms' shortest: B–Ge 5.7 per nm² at 2.21–2.37 Å, B–Te 1.9 per nm² at 2.29 Å, Ta–Ge 1.9 per nm² at 2.59 Å, Ta–Te 5.7 per nm² at 2.93–3.01 Å", "structure": {"cell_A": [[4.204, 4.204, 0.0], [-8.407, 4.204, 0.0], [0.0, 0.0, 48.0]], "symbols": "Ge Te Ge Te Ge Te Ge Te Ge Te Ge Te Ge Te Ge Te Ge Te Ge Te Ge Te Ge Te Ge Te Ge Te Ge Te Ge Te Ge Te Ge Te Ge Te Ge Te Ge Te Ge Te Ge Te Ge Te B Ta B B Ta B B Ta B B Ta B B Ta B B Ta B B Ta B B Ta B B Ta B B Ta B B Ta B B Ta B B Ta B B Ta B B Ta B B Ta B B Ta B B Ta B B Ta B B Ta B B Ta B B Ta B B Ta B B Ta B", "substrate_atoms": 48, "positions_from_the_learned_potential_A": [[-2.1, 6.47, 6.77], [-4.2, 4.08, 6.6], [-4.21, 4.3, 9.43], [-2.1, 6.2, 9.55], [-2.1, 6.31, 12.57], [-4.2, 4.2, 12.57], [-4.2, 4.2, 15.55], [-2.1, 6.31, 15.55], [-2.1, 6.31, 18.52], [-4.2, 4.2, 18.52], [-4.2, 4.2, 21.49], [-2.1, 6.31, 21.49], [-1.83, 6.3, 24.37], [-4.24, 4.22, 24.43], [-4.64, 3.64, 28.26], [-2.49, 6.41, 27.12], [2.1, 2.27, 6.77], [-4.2, 8.29, 6.6], [-0.0, 0.09, 9.43], [-6.3, 6.2, 9.55], [2.1, 2.1, 12.57], [0.0, 0.0, 12.57], [0.0, 0.0, 15.55], [2.1, 2.1, 15.55], [2.1, 2.1, 18.52], [0.0, 0.0, 18.52], [0.0, 0.0, 21.49], [2.1, 2.1, 21.49], [-6.07, 6.33, 24.31], [4.17, 4.2, 24.42], [0.13, 0.19, 28.44], [2.27, 2.27, 28.43], [-2.1, 2.27, 6.77], [0.0, 4.08, 6.6], [-0.0, 4.3, 9.43], [-2.1, 2.0, 9.55], [-2.1, 2.1, 12.57], [0.0, 4.2, 12.57], [0.0, 4.2, 15.55], [-2.1, 2.1, 15.55], [-2.1, 2.1, 18.52], [0.0, 4.2, 18.52], [0.0, 4.2, 21.49], [-2.1, 2.1, 21.49], [-1.87, 2.12, 24.33], [-0.04, 4.21, 24.48], [-1.44, 4.51, 28.54], [-2.33, 2.18, 27.82], [1.18, 3.35, 41.4], [0.94, 5.69, 41.01], [2.71, 3.92, 40.99], [-4.9, 7.33, 39.37], [1.12, 3.41, 39.02], [-5.52, 5.85, 38.68], [1.61, 5.02, 37.3], [-5.01, 7.44, 36.95], [0.96, 3.57, 36.6], [1.78, 2.75, 35.21], [1.46, 5.18, 34.87], [3.23, 3.4, 34.52], [-0.16, 4.69, 33.15], [1.62, 2.91, 32.8], [1.32, 5.32, 32.45], [2.1, 4.54, 30.97], [-0.31, 4.84, 30.81], [1.41, 3.12, 30.36], [-0.92, 1.25, 41.4], [-1.16, 3.59, 41.01], [0.61, 1.82, 40.99], [-7.0, 5.23, 39.37], [-0.98, 1.31, 39.02], [-3.42, 7.95, 38.68], [-0.49, 2.92, 37.3], [-7.11, 5.34, 36.95], [-1.14, 1.47, 36.6], [-0.32, 0.65, 35.21], [-0.65, 3.08, 34.87], [1.13, 1.3, 34.52], [-2.26, 2.59, 33.13], [-0.47, 0.79, 32.8], [-0.8, 3.22, 32.44], [-0.01, 2.43, 30.97], [-2.42, 2.73, 30.74], [-0.62, 0.94, 30.43], [-3.02, 5.45, 41.4], [-3.26, 7.79, 41.01], [-1.49, 6.03, 40.99], [-0.69, 5.23, 39.37], [-3.08, 5.52, 39.02], [-1.32, 3.75, 38.68], [-2.59, 7.13, 37.3], [-0.81, 5.34, 36.95], [-3.24, 5.68, 36.6], [-2.42, 4.85, 35.21], [-2.76, 7.29, 34.87], [-0.97, 5.5, 34.52], [-4.36, 6.79, 33.14], [-2.59, 5.02, 32.78], [-2.89, 7.41, 32.45], [-2.1, 6.62, 30.95], [-4.5, 6.94, 30.78], [-2.74, 5.16, 30.36], [-5.13, 3.35, 41.4], [-5.36, 5.69, 41.01], [-3.59, 3.92, 40.99], [-2.8, 3.12, 39.37], [-5.19, 3.41, 39.02], [0.78, 5.85, 38.68], [-4.7, 5.02, 37.3], [-2.91, 3.24, 36.95], [-5.35, 3.57, 36.6], [-4.52, 2.75, 35.21], [-4.85, 5.18, 34.87], [-3.07, 3.4, 34.52], [-6.46, 4.69, 33.13], [-4.69, 2.92, 32.78], [-4.99, 5.33, 32.44], [-4.19, 4.53, 30.98], [-6.62, 4.82, 30.78], [-4.85, 3.07, 30.35]], "relaxed_positions_A": [[-2.1, 6.47, 6.77], [-4.2, 4.08, 6.6], [-4.21, 4.3, 9.43], [-2.1, 6.2, 9.55], [-2.1, 6.31, 12.57], [-4.2, 4.2, 12.57], [-4.2, 4.2, 15.55], [-2.1, 6.31, 15.55], [-2.1, 6.31, 18.52], [-4.2, 4.2, 18.52], [-4.2, 4.2, 21.49], [-2.1, 6.31, 21.49], [-1.81, 6.33, 24.36], [-4.19, 4.23, 24.42], [-4.68, 3.67, 28.18], [-2.52, 6.47, 27.11], [2.1, 2.27, 6.77], [-4.2, 8.29, 6.6], [-0.0, 0.09, 9.43], [-6.3, 6.2, 9.55], [2.1, 2.1, 12.57], [0.0, 0.0, 12.57], [0.0, 0.0, 15.55], [2.1, 2.1, 15.55], [2.1, 2.1, 18.52], [0.0, 0.0, 18.52], [0.0, 0.0, 21.49], [2.1, 2.1, 21.49], [-6.06, 6.35, 24.29], [4.19, 4.22, 24.41], [0.06, 0.21, 28.47], [2.25, 2.24, 28.42], [-2.1, 2.27, 6.77], [0.0, 4.08, 6.6], [-0.0, 4.3, 9.43], [-2.1, 2.0, 9.55], [-2.1, 2.1, 12.57], [0.0, 4.2, 12.57], [0.0, 4.2, 15.55], [-2.1, 2.1, 15.55], [-2.1, 2.1, 18.52], [0.0, 4.2, 18.52], [0.0, 4.2, 21.49], [-2.1, 2.1, 21.49], [-1.87, 2.16, 24.34], [0.01, 4.2, 24.49], [-1.43, 4.53, 28.5], [-2.37, 2.2, 27.78], [1.17, 3.36, 41.41], [0.93, 5.7, 41.02], [2.7, 3.93, 41.0], [-4.91, 7.33, 39.38], [1.11, 3.42, 39.03], [-5.53, 5.85, 38.69], [1.6, 5.03, 37.31], [-5.02, 7.45, 36.96], [0.95, 3.58, 36.61], [1.78, 2.76, 35.22], [1.46, 5.18, 34.9], [3.22, 3.4, 34.53], [-0.16, 4.68, 33.16], [1.61, 2.9, 32.82], [1.32, 5.31, 32.47], [2.09, 4.53, 30.97], [-0.3, 4.82, 30.81], [1.4, 3.1, 30.37], [-0.93, 1.26, 41.41], [-1.17, 3.6, 41.02], [0.6, 1.83, 41.0], [-7.01, 5.23, 39.38], [-0.99, 1.32, 39.03], [-3.43, 7.96, 38.69], [-0.5, 2.93, 37.31], [-7.12, 5.35, 36.96], [-1.15, 1.48, 36.61], [-0.33, 0.65, 35.22], [-0.66, 3.08, 34.89], [1.12, 1.3, 34.53], [-2.26, 2.57, 33.14], [-0.46, 0.77, 32.81], [-0.8, 3.2, 32.45], [-0.02, 2.41, 30.97], [-2.42, 2.7, 30.75], [-0.63, 0.93, 30.45], [-3.03, 5.46, 41.41], [-3.27, 7.8, 41.02], [-1.5, 6.03, 41.0], [-0.7, 5.23, 39.38], [-3.09, 5.52, 39.03], [-1.32, 3.75, 38.69], [-2.6, 7.13, 37.31], [-0.82, 5.35, 36.96], [-3.25, 5.68, 36.61], [-2.43, 4.86, 35.22], [-2.75, 7.28, 34.88], [-0.98, 5.51, 34.53], [-4.36, 6.77, 33.15], [-2.58, 4.99, 32.78], [-2.88, 7.39, 32.45], [-2.1, 6.61, 30.93], [-4.51, 6.91, 30.8], [-2.73, 5.14, 30.38], [-5.13, 3.36, 41.41], [-5.37, 5.7, 41.02], [-3.6, 3.93, 41.0], [-2.8, 3.13, 39.38], [-5.19, 3.42, 39.03], [0.78, 5.85, 38.69], [-4.7, 5.03, 37.31], [-2.92, 3.25, 36.96], [-5.35, 3.58, 36.61], [-4.53, 2.76, 35.22], [-4.85, 5.17, 34.88], [-3.08, 3.4, 34.53], [-6.46, 4.67, 33.15], [-4.69, 2.9, 32.78], [-4.98, 5.3, 32.45], [-4.19, 4.5, 30.98], [-6.6, 4.81, 30.82], [-4.85, 3.06, 30.32]], "largest_force_eV_per_A": 0.024}, "notes_on_the_results": {"warnings": ["The Fermi level has reached r²SCAN's own valence band, whose carriers hold it back, so the barriers are less sure. The edges are read just behind the relaxed atoms.", "A negative barrier's size isn't reliable, since the edges were corrected after the charge had settled, and the k-mesh misses the band's extremum. It means that there is little or no barrier, and that the other is about the gap.", "The joined cell has rearranged, moving an atom of Ge in GeTe by 1.8 Å, and another search could end elsewhere."]}, "run_times": ["structure search with the learned potential PET-MAD and D3 (120 atoms): 166 s on 16 vCPUs (AMD EPYC).", "r²SCAN+rVV10 potentials and edges of a bulk crystal in our DFT code (2 atoms): 3 s on 16 vCPUs (AMD EPYC).", "HSE06 band edges of a bulk crystal in our DFT code (2 atoms): 5 s on 16 vCPUs (AMD EPYC).", "r²SCAN+rVV10 relaxation of a slab in our DFT code, 3 runs (48 to 120 atoms): 73 to 322 s each on 16 vCPUs (Intel Xeon).", "r²SCAN+rVV10 single point of a slab in our DFT code, 3 runs (48 to 120 atoms): 59 to 255 s each on 16 vCPUs (Intel Xeon)."]}